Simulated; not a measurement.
{"formula": "Ca5Rh2Sb", "space_group": "I4/mcm", "property": "Bader charges", "method": {"name": "r²SCAN, with Bader's analysis of the density", "program": "our DFT code", "known_error": "In our tests on over 100 crystals, our DFT code's and VASP's mean charges of an element differed by 0.01 e in the median, and by about 0.3 e at most, in perchlorates, where our DFT code's match a calculation with all the electrons."}, "notes": ["A Bader charge is not an oxidation state: in a salt it's usually smaller, and in an alloy it also counts how the atoms share the space.", "Our own script averages the atoms' charges, and gives any maximum of the density on a bond between two like atoms of a non-metal or metalloid to those atoms.", "Electrons between the atoms, as in an electride, count as an atom's unless the density has a maximum there.", "The values leave out spin–orbit coupling."], "caution": "The crystal's structure or ground state is in some doubt; see the notes after the results.", "values": {"mean_charges_e": {"Ca": 1.27, "Rh": -2.06, "Sb": -2.22}, "mean_basin_volumes_Å3": {"Ca": 16.5, "Rh": 37.8, "Sb": 57.5}}, "structure": {"cell": {"a": 7.709, "c": 14.503}, "sites": [["Ca", "4c", 0, 0, 0], ["Ca", "16l", 0.1718, 0.6718, 0.1319], ["Rh", "8h", 0.3798, 0.8798, 0], ["Sb", "4a", 0, 0, 0.25]], "relaxed_in": "r²SCAN", "starting_structure": "a guess, made by putting other elements into another crystal's structure, and relaxing or resizing it with learned potentials"}, "ground_state": {"method": "r²SCAN", "program": "our DFT code", "energy_above_hull_meV_per_atom": 0, "magnetic_order": "ferromagnetic"}, "notes_on_the_results": {"notes": ["The remaining notes are on the crystal's structure and ground state.", "DFT often gives a metal weak moments that the real one lacks, so this one's may not be real."]}, "run_times": {"this_property": ["Our DFT code, r²SCAN single point with Bader charges (16 atoms, 200 k-points, spin-polarised): 58 s on 16 vCPUs (AMD EPYC)."]}}